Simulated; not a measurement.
{"formula": "Co4AlS8", "space_group": "F-43m", "property": "plasma frequency and Fermi velocity", "method": {"name": "r²SCAN", "program": "The DFT code and BoltzTraP2 26.3.1", "known_error": "In our tests on 28 metals, its plasma frequencies missed the measured ones by 13% in the median and were mostly too high, most of all in the magnets Fe and FeSn, at 1.7 and 2.6 times the measured."}, "notes": ["BoltzTraP2 interpolated the bands from 45 irreducible k-points. The sums over the Fermi surface are at 300 K, without spin–orbit coupling. The plasma frequency is Drude's, unscreened. All electrons are taken to have one mean free path λ, which isn't calculated. Correlations that make electrons heavier are left out.", "These are the figures of the magnetic order that is given, and can change much with that order."], "caution": "The crystal's structure or ground state is in some doubt; see the notes after the results.", "values": {"plasma_frequency_eV": 1.07, "rms_fermi_velocity_1e5_m_per_s": 1.04, "resistivity_times_mean_free_path_1e-16_ohm_m2": 49.5, "spin_polarisation_of_current_percent": -95}, "structure": {"cell": {"a": 9.532}, "sites": [["Co", "16e", 0.3793, 0.3793, 0.3793], ["Al", "4a", 0, 0, 0], ["S", "16e", 0.1369, 0.1369, 0.1369], ["S", "16e", 0.6104, 0.6104, 0.6104]], "relaxed_in": "r²SCAN", "starting_structure": "a guess, made by putting other elements into a structure that a learned potential had relaxed, and scaling its cell"}, "ground_state": {"method": "r²SCAN", "program": "dft", "energy_above_hull_meV_per_atom": 59, "magnetic_order": "ferromagnetic"}, "notes_on_the_results": {"notes": ["The mean plasma frequency is 0.16 eV for the majority spin and 1.05 eV for the minority spin, which add in squares. In these sums the two spins have 0.05 and 0.62 states per eV and atom, with root-mean-square velocities of 0.61 and 1.06 × 10⁵ m/s. With one relaxation time, the current's spin polarisation is 95%, in favour of the minority spin.", "The remaining notes are on the crystal's structure and ground state.", "DFT often gives a metal weak moments that the real one lacks, so this one's may not be real.", "The ground state's Fermi level lies less than 0.1 eV below a gap of about 0.9 eV, with 1 hole between them for every 13 atoms."]}, "run_times": {"this_property": ["r²SCAN single point with band energies, 3 runs (13 atoms, 432 k-points, spin-polarised): from 14 s (bands at 20 k-points) to 62 s (bands at 320 k-points) on 16 vCPUs, summing to 92 s.", "BoltzTraP2, band interpolation and Boltzmann transport, 2 runs (13 atoms): 4 s (12 bands, 45 irreducible k-points) and 6 s (11 bands, 20 irreducible k-points) on 4 vCPUs (AMD EPYC).", "Together these used 25 vCPU-minutes."]}}